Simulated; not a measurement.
{"formula": "La6MnSn2S14", "space_group": "P3", "property": "surface energy and band edges", "of": {"face": "(1 0 -1 1)", "terminations": ["LaS (out of LaS2), with S at 0.13 Å, S at 0.29 Å, La (out of LaS) at 0.45 Å and Sn at 1.57 Å beneath it as cut", "S (out of LaS), with S (out of LaS2) at 0.48 Å and La at 0.64 Å beneath it as cut"]}, "method": {"name": "r²SCAN on a slab", "program": "dft"}, "notes": ["The cut isn't flat, but goes round some atoms.", "The cut breaks 14.3 La–S (2.96 to 3.44 Å) and 0.9 Sn–S (2.41 Å) bonds per nm², for the two new faces together.", "The slab's two sides differ, so its energy and stress are their means, and any pair of numbers is in the order of the terminations.", "The slab is bare and stoichiometric. A learned potential (PET-OMat) chose its cut.", "The values leave out spin–orbit coupling.", "The remaining notes are on the crystal's structure and ground state.", "r²SCAN can choose the wrong magnetic order, or give one to a crystal that really has none."], "caution": "Some of these results are doubtful; see the notes after them.", "values": {"mean_surface_energy_J_per_m2": null, "ionisation_energy_eV": null, "electron_affinity_eV": null}, "structure": {"cell": {"a": 10.364, "c": 6.05}, "sites": [["La", "3d", 0.1338, 0.3559, 0], ["La", "3d", 0.3573, 0.2248, 0.4958], ["Mn", "1a", 0, 0, 0.7218], ["Sn", "1b", "1/3", "2/3", 0.578], ["Sn", "1c", "2/3", "1/3", 0.0703], ["S", "1b", "1/3", "2/3", 0.189], ["S", "1c", "2/3", "1/3", 0.6821], ["S", "3d", 0.0921, 0.2451, 0.4837], ["S", "3d", 0.092, 0.5755, 0.7423], ["S", "3d", 0.2443, 0.15, 0.9537], ["S", "3d", 0.5145, 0.0924, 0.236]], "relaxed_in": "r²SCAN", "starting_structure": "a guess, made by putting other elements into another crystal's structure, and relaxing or resizing it with learned potentials", "slab": {"atoms": 92, "thickness_A": 20.1, "surface_cell": {"a": 10.36, "b": 12.0, "gamma": 115.6}}}, "ground_state": {"method": "r²SCAN", "program": "dft", "energy_above_hull_meV_per_atom": 0, "magnetic_order": "ferromagnetic", "kind_of_order_is_decided_in_this_method": false}, "notes_on_the_results": {"notes": ["As cut, the slab has an electric field inside, from a polar cut or from charge that passes between its sides, and it wasn't relaxed. Another termination of this face needn't have one. Such a field tilts a slab's levels, and makes its energy depend on its thickness. So its figures are unreliable, and none is given as a value.", "The remaining notes are on the crystal's structure and ground state.", "The magnetic order is undecided, since the lowest states are too close to rank with confidence.", "The gap depends on the order: in r²SCAN and on the same k-points, another state, with opposed spins and no net moment, has a gap that is 0.14 eV wider.", "Without a U, the gap in r²SCAN of a compound with moments on an open d shell can be several times too narrow."], "on_the_method": {"known_error": "None applies, since it gives no value."}}, "run_times": {"this_property": ["The learned potential PET-OMat, first guess at the structure, which DFT may not use (23 atoms): 7 s on 4 vCPUs (AMD EPYC).", "The learned potential PET-OMat, screening and relaxations of candidate slabs, 5 runs: from 65 s (at most 96 atoms, 1 face) to 4.1 min (at most 96 atoms, 12 faces) on 16 vCPUs, summing to 11 min.", "r²SCAN single point, 20 runs (spin-polarised): from 23 s (23 atoms, 54 k-points) to 7.2 min (138 atoms, 4 k-points, cell with vacuum) on 16 vCPUs (AMD EPYC), summing to 50 min.", "r²SCAN single point, 4 runs (23 atoms, spin-polarised): from 26 s (16 k-points) to 61 s (24 k-points) on 4 vCPUs (AMD EPYC), summing to 3.1 min.", "r²SCAN single point, 8 runs (spin-polarised): from 4.7 min (46 atoms, 240 k-points) to 33 min (138 atoms, 30 k-points, cell with vacuum) on 32 vCPUs, summing to 1.9 h.", "r²SCAN relaxation in a fixed cell, 6 runs (spin-polarised, cell with vacuum): from 65 s (46 atoms, 6 k-points, 6 steps) to 4.9 min (92 atoms, 2 k-points, 11 steps) on 16 vCPUs (AMD EPYC), summing to 17 min.", "r²SCAN relaxation in a fixed cell (92 atoms, 12 k-points, spin-polarised, cell with vacuum, 6 steps): 7.0 min on 32 vCPUs (AMD EPYC).", "r²SCAN single point with band energies (69 atoms, 8 k-points, bands at 17 k-points, spin-polarised, cell with vacuum): 3.5 min on 16 vCPUs (AMD EPYC).", "r²SCAN single point with band energies (23 atoms, 16 k-points, bands at 1 k-point, spin-polarised): 27 s on 4 vCPUs (AMD EPYC).", "HSE06 single point with band energies (23 atoms, 16 k-points, bands at 2 k-points, spin-polarised): 2.6 min on 16 vCPUs (AMD EPYC).", "HSE06 single point, 2 runs (46 atoms, 4 k-points, spin-polarised, cell with vacuum): 2.3 to 4.9 min each on 16 vCPUs (AMD EPYC).", "r²SCAN relaxation in a fixed cell, unfinished (138 atoms, 12 k-points, spin-polarised, cell with vacuum): 12 h on 32 vCPUs (AMD EPYC).", "Together these used 462 vCPU-hours.", "These runs were for 7 cuts of its faces together."]}}